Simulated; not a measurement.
{"reaction": "Hf(CH3CH(CH3)O)4 + SiH3NHSiH3 → Hf(CH3CH(CH3)O)3(N(SiH3)2) + CH3CH(CH3)OH", "site": "SiH3NHSiH3 stands for an imide bridge. The surface is silicon nitride.", "what": "Exchange. It breaks Hf–O and H–N, and makes Hf–N and H–O.", "abbreviations": {"CH3CH(CH3)O": "isopropoxide"}, "about": "In area-selective deposition, unwanted growth often starts at a few sites or flaws of the surface that should stay bare. This is one first reaction at such a site, of a precursor, a fragment of one, an inhibitor, a co-reactant or a by-product. The second reactant is a small molecule that stands for one site of a surface, and its other groups only cap the bonds that would go on into the solid. It's free in the gas, so it lacks the solid's stiffness, crowding and neighbouring sites, and a cap that bends round and binds can set a value or a trend. Each molecule is taken as a monomer, though some dimerise, as many of Al's do. The entropies and rates are those of two free molecules, so they don't give a chance of sticking to a surface. The reaction was listed by rule, so the same pair may react faster in another way, and its molecules may never have been made. A complex may be held by a cap, and needn't be the lowest. Formulas show which atoms were joined at the start, and no multiple bonds.", "method": {"program": "PySCF 2.15.1, in Gaussian basis sets with density fitting. Elements beyond Kr have scalar-relativistic core potentials, and lighter ones no relativity.", "search": "The learned potential OrbMol-v2 searched each molecule's shapes, conformers and spins. It sought the path from random guesses with the bonds half made, and by drawing the free molecules together, and followed each saddle down on both sides. Isomers of one complex are taken to interconvert freely.", "structures": "The lowest few forms of each molecule and the lowest path's saddles were relaxed in ωB97X-D3(BJ), in def2-TZVP with def2-SVP on C and H. So were that path's intermediates, and the reactants' complex and the deepest one where the potential binds them by over 34 kJ/mol, in one whole spin. That functional also gave the harmonic vibrations (by finite differences), the dipoles, the Mayer bond orders and the Hirshfeld charges, whose free atoms are spherical, spin-restricted Hartree–Fock ones.", "energies": "Single points on those structures in def2-TZVPD, with no counterpoise correction. ωB97M-V is the main method, and each molecule has the spin that is lowest in it. Open shells are unrestricted, and so is a singlet saddle, pair's complex or molecule with a partly filled d shell, where ωB97X-D3(BJ) finds that lower. Those states were tested for stability only in that functional, from which the others start. The d⁰ molecules of Cr, Ru and Os were tested too, unless a doubt says otherwise, but are taken as open shells only where all four functionals prefer that by 8 kJ/mol or more, since exact exchange favours it. Other singlet molecules are restricted and untested. r²SCAN has no exact exchange, and usually puts barriers too low. Spin–orbit coupling is left out, but for the levels of free O, OH and halogen atoms, which are from separate first-order PBE0 runs in our DFT code.", "thermal_terms": "Ideal gases at 1 bar, of rigid rotors with unscaled harmonic vibrations, each in one conformer. The entropy of modes under about 100 cm⁻¹ is damped by Grimme's formula. All the methods share these terms.", "rates": "Transition-state theory from the free reactants over each saddle, with Eckart's tunnelling. That is in series with their meeting, as hard spheres 5 Å across, and with the products' parting, by detailed balance with such a meeting (or for a single product, with its falling apart at kT/h). They're forward rates, in the limit of high pressure, with any complex in a steady state. An error of 10 kJ/mol changes one eightfold at 300 °C. The shared entropies' error can be tenfold too, and isn't in the spread."}, "known_errors": ["Against measurements on small molecules, ωB97M-V missed three of our five marks. Its reaction enthalpies are off by 7 kJ/mol on average (8%) in 27 cases with no transition metal, which passed, and by 20 (24%) in 14 with one, which missed. Its 16 rates of abstraction are off threefold on average, which passed. Its 12 other rates are off twentyfold, and their changes between like cases by 106%, which missed. The worst are its only two of transition metals: Ti(NMe2)4 with NH3 is ten million times too slow, for no known reason, and Fe(CO)4 with H2, which changes spin, 20,000 times too fast. Its 20 activation energies are off by 7 kJ/mol (42%), which missed. In that order CCSD(T), which lacks that Ti case, is off by 6%, 16%, elevenfold, eightfold and 21%. Four more cases have no calculated rate. Nearly all the rates are of silanes and germanes, and none is of Mo, W, Ru, Rh or Ir, nor of an exchange between centres, a silylation, an addition to an oxo or a transfer of O.", "In 47 random cases with a rate, most of them small, a separate search from other random starts gave one over ten times higher in 1 (2%), by 300,000 times, and over ten times lower in 2.", "DFT refines only the potential's lowest saddle for a stage, unless that fails. ", "No site's model was checked against a measurement on a surface. So a small difference between two sites may be chance."], "molecules": {"Hf(CH3CH(CH3)O)4": {"spin": "singlet", "reacting_bonds": ["Hf–O 1.94 Å, order 1.00"], "charges_e": ["Hf +0.82"], "dipole_D": 0.88, "symmetry_number": 1}, "SiH3NHSiH3": {"spin": "singlet", "reacting_bonds": ["H–N 1.01 Å, order 0.91"], "dipole_D": 0.92, "symmetry_number": 2}, "Hf(CH3CH(CH3)O)3(N(SiH3)2)": {"spin": "singlet", "reacting_bonds": ["Hf–N 2.08 Å, order 0.85"], "charges_e": ["Hf +0.82"], "dipole_D": 2.04, "symmetry_number": 1}, "CH3CH(CH3)OH": {"spin": "singlet", "reacting_bonds": ["H–O 0.96 Å, order 0.98"], "dipole_D": 1.7, "symmetry_number": 1}}, "reaction_enthalpy_at_298_K_kJ_mol": {"ωB97M-V": 38.3, "PW6B95-D3(BJ)": 33.6, "PBE0-D3(BJ)": 35.2, "r²SCAN-D4": 38.8, "range": "5.2 kJ/mol, 14% of their mean size", "signs": "agree"}, "of_which_zero_point_kJ_mol": 2.8, "reaction_entropy_at_298_K_J_mol_K": -11.1, "ωB97M-V_reaction_free_energy_at_1_bar_kJ_mol": {"100 °C": 41.6, "200 °C": 41.5, "300 °C": 41.2, "400 °C": 40.8}, "paths": [{"whole_spin": "singlet", "tries": 224, "path": "The lowest found. A lower one may exist.", "stages": [{"saddle_between": "the reactants' complex and the products' complex, by descents on the potential, whose saddle is like this one", "imaginary_mode_cm-1": "910i", "enthalpy_over_the_free_reactants_at_298_K_kJ_mol": {"ωB97M-V": -5.5, "PW6B95-D3(BJ)": -2.6, "PBE0-D3(BJ)": -8.2, "r²SCAN-D4": -7.0, "range": "5.6 kJ/mol, of values near zero", "signs": "agree"}, "of_which_zero_point_kJ_mol": -0.8, "entropy_at_298_K_J_mol_K": -236.2, "parting": ["Hf–O 2.17 Å, order 0.53", "H–N 1.37 Å, order 0.35"], "forming": ["Hf–N 2.32 Å, order 0.46", "H–O 1.15 Å, order 0.55"], "charge_on_the_first_reactants_atoms_e": 0.17, "structure_Å": "Hf 0.00 0.00 0.00; C -2.47 -2.98 0.00; H -2.89 -4.00 0.05; H -3.18 -2.35 -0.56; H -2.39 -2.59 1.02; C -1.11 -2.98 -0.68; H -1.22 -3.36 -1.71; C -0.09 -3.84 0.06; H -0.42 -4.89 0.12; H 0.05 -3.46 1.09; H 0.89 -3.80 -0.45; O -0.63 -1.65 -0.77; C 3.57 0.55 1.81; H 3.62 1.65 1.77; H 4.53 0.17 2.22; H 2.76 0.26 2.50; C 3.31 -0.03 0.43; H 4.12 0.27 -0.25; C 3.20 -1.55 0.44; H 4.14 -2.01 0.79; H 2.39 -1.87 1.12; H 2.98 -1.93 -0.57; O 2.10 0.54 -0.08; C -1.06 -1.43 3.72; H -1.10 -1.52 4.81; H -2.02 -1.03 3.36; H -0.93 -2.44 3.30; C 0.08 -0.52 3.28; H 1.03 -0.94 3.65; C -0.07 0.90 3.83; H 0.76 1.53 3.49; H -0.09 0.90 4.93; H -1.01 1.34 3.46; O 0.14 -0.48 1.88; C -3.54 1.11 -0.87; H -3.13 0.85 -1.85; H -3.69 0.18 -0.30; H -4.52 1.59 -1.00; C -2.58 2.02 -0.12; H -2.45 2.96 -0.70; C -3.08 2.38 1.28; H -4.04 2.91 1.23; H -2.35 3.02 1.80; H -3.21 1.46 1.88; O -1.32 1.41 -0.02; Si 0.85 -0.70 -3.22; H 1.55 -0.28 -4.47; H 1.61 -1.84 -2.65; H -0.51 -1.17 -3.63; N 0.81 0.60 -2.09; H 1.85 0.61 -1.20; Si 0.33 2.17 -2.60; H 1.10 2.60 -3.80; H -1.12 2.23 -2.97; H 0.58 3.15 -1.51"}], "lowest_complexes_found": [{"what": "the reactants' complex", "enthalpy_over_the_free_reactants_at_298_K_kJ_mol": {"ωB97M-V": -64.4, "PW6B95-D3(BJ)": -61.9, "PBE0-D3(BJ)": -53.9, "r²SCAN-D4": -52.2, "range": "12.2 kJ/mol, 21% of their mean size", "signs": "agree"}, "entropy_at_298_K_J_mol_K": -240.5, "parting": ["Hf–O 1.98 Å, order 0.95", "H–N 1.02 Å, order 0.89"], "forming": ["Hf–N 2.43 Å, order 0.29", "H–O 2.51 Å, order 0.00"], "charge_on_the_first_reactants_atoms_e": -0.07}]}], "rates": {"°C": [100, 200, 300, 400], "log10_rate_constant_cm3_per_molecule_and_s": {"ωB97M-V": [-17.9, -17.9, -17.8, -17.7], "PW6B95-D3(BJ)": [-18.4, -18.2, -18.0, -17.9], "PBE0-D3(BJ)": [-17.6, -17.6, -17.5, -17.5], "r²SCAN-D4": [-17.7, -17.7, -17.6, -17.6], "range": [0.8, 0.6, 0.5, 0.4]}, "ωB97M-V_log10_chance_per_collision": [-8.4, -8.4, -8.3, -8.2], "ωB97M-V_limited_at_300_°C_by": "a saddle", "ωB97M-V_tunnelling_factor_at_the_highest_saddle": [1.0, 1.0, 1.0, 1.0]}, "doubts": ["Some of these results are doubtful; see the notes after them."], "notes_on_the_results": {"doubts": ["Its highest saddle lies below the free reactants in electronic energy, where transition-state theory overstates the rate. No barrier was sought on the way into the complex before it."]}, "run_times": ["search over shapes, conformers and spins, with the learned potential OrbMol-v2, 2 runs (43 to 45 atoms): 194 to 283 s each on 16 vCPUs (AMD EPYC, Intel Xeon).", "ωB97X-D3(BJ) relaxations and vibrations, and single points in four functionals, in PySCF, 2 runs (43 to 45 atoms): 7,606 to 11,838 s each on 32 vCPUs (AMD EPYC, Intel Xeon).", "search over shapes, conformers and spins, with the learned potential OrbMol-v2, 2 runs (10 to 12 atoms): 15 to 19 s each on 4 vCPUs (AMD EPYC).", "ωB97X-D3(BJ) relaxations and vibrations, and single points in four functionals, in PySCF, 2 runs (10 to 12 atoms): 154 to 201 s each on 4 vCPUs (AMD EPYC, Intel Xeon).", "search for a reaction's path, with the learned potential OrbMol-v2 (55 atoms): 2,539 s on 16 vCPUs (AMD EPYC).", "ωB97X-D3(BJ) saddle search and vibrations, and single points in four functionals, in PySCF (55 atoms): 33,782 s on 32 vCPUs (AMD EPYC).", "ωB97X-D3(BJ) relaxation of a complex, its vibrations, and single points in four functionals, in PySCF (55 atoms): 29,187 s on 32 vCPUs (AMD EPYC).", "search for a reaction's path, with the learned potential OrbMol-v2 (55 atoms): 3,342 s on 32 vCPUs (AMD EPYC)."]}